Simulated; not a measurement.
{"material": "P4/mbm Ta₃B₂(110) on P-3m1 MgBr₂(0001)", "family": "metals on semiconductors and insulators", "design": {"substrate": "MgBr2", "film": "Ta3B2", "fit": 1}, "method": "One abrupt interface between two stoichiometric slabs in vacuum, at 0 K, with the film strained to the substrate. Indices are on the axes of each space group's standard setting. Each crystal was relaxed beforehand in r²SCAN+rVV10 in VASP. The learned potential PET-MAD ranked its faces and endings, and with D3 chose the arrangement, and but for magnetic metals and some other magnets set the film's thinning and inner displacements and each slab's far face, which DFT holds as they are. r²SCAN+rVV10 in our DFT code (PAW, 480 eV, dipole correction) relaxed up to 6 Å on each side of the interface, and the same atoms of each slab alone, for up to three pairs of endings. The values are those of the pair with the highest work of separation less the cost of its two cuts, which is the potential's less what the bare slabs gain in DFT. Band edges are those of the unstrained bulk crystals in HSE06, plus any spin–orbit shift from r²SCAN in VASP, lined up by the atoms' potentials in each slab's middle, and followed to the interface along any field there.", "check_against_measurements": {"summary": "The barriers were compared with published measurements on 249 pairs, whatever face was measured and with a pair's two barriers related by its measured gap, and were 0.45 eV off for electrons and 0.53 for holes (root mean square), with the largest misses on wide gaps. Their differences between two substrates under one metal beat predicting none, though for electrons only narrowly without the gaps of over 5 eV, but those between two metals on one substrate didn't: they were 0.44 eV off against 0.38, though 70% of those measured at 0.2 eV or more had the right sign. The works were compared with those of 62 pairs, mostly from liquid drops on ceramics or glass and then raised by 28% (the median by which the solid metals' calculated surface energies exceed their liquids' measured surface tensions), and were 0.76 J/m² too high on average, most of all on nitrides, SiC and diamond, and their differences were worse than predicting none (1.04 against 0.54 J/m²). The dipole is unchecked. Where two metals' barriers were calculated to differ by 0.65 eV or more, the measured difference was typically a third of that, so a ranking of metals is the calculation's, and may not hold in real contacts. The 25 electron barriers that were calculated at 0.6 eV or less, with 1.5 eV or more for holes, were 0.5 eV too low on average. About a fifth of the library was added after this comparison: most of its magnets, ordered alloys and semimetals, every crystal of over 24 atoms, and those with Pr, Nd or a noble gas. Eleven electron barriers with those metals, seven of them Cr's, were then 0.77 eV off, or 0.43 without Cr on BN, which was 2.2 eV too low. Three more were stopped unfinished.", "properties": {"electron barrier": {"bar": "missed, with an error in a change of substrate of 0.63 eV, against a bar of 0.40 and 1.31 for predicting no change", "least_change_taken_as_resolved": "0.65 eV"}, "hole barrier": {"bar": "missed, with an error in a change of substrate of 0.80 eV, against a bar of 0.40 and 1.71 for predicting no change", "least_change_taken_as_resolved": "0.8 eV"}}, "failed": {"a barrier's change between two metals on one substrate": "an error of 0.44 eV, against a bar of 0.40 and 0.38 for predicting no change", "work of separation": "an error in a change of 1.04 J/m², against a bar of 0.45 and 0.54 for predicting no change"}}, "known_limit": "Against measurements of liquid metals on crystals with a gap, this method's works of separation did worse than predicting no change. They are those of ideal, clean faces, and can be many times the measured ones, above all on diamond, SiC and nitrides.", "warnings": ["Nothing tests how far the two crystals would react in time, or whether this interface could be grown. Other faces, endings or oxygen contents can give very different values."], "substrate": {"formula": "MgBr2", "space_group": "P-3m1", "lattice_lengths_A": [3.824, 3.824, 6.25], "face": "(0001)", "cells_in_the_ending": 1, "outer_planes_before_relaxing": "Br, Mg at 1.5 Å, Br at 3.0 Å", "on_the_relaxed_bare_face": "each element's outermost atom lies at a depth of 0.0 Å for Br and 1.5 Å for Mg", "hse06_gap_eV": 5.46, "r2scan_rvv10_gap_without_spin_orbit_coupling_eV": 5.14, "spin_orbit_coupling_included": true, "bare_ionisation_energy_eV": 7.86, "bare_electron_affinity_eV": 2.4}, "film": {"formula": "Ta3B2", "space_group": "P4/mbm", "lattice_lengths_A": [6.169, 6.169, 3.28], "face": "(110)", "cells_in_the_ending": 1, "outer_planes_before_relaxing": "B, Ta₂B₂ at 0.9 Å, B at 1.9 Å, Ta at 2.5 Å", "on_the_relaxed_bare_face": "each element's outermost atom lies at a depth of 0.0 Å for B and 0.7 Å for Ta", "note": "The lattice lengths are the unstrained crystal's, and the bare levels the strained film's.", "bare_work_function_eV": 4.94}, "fit": "4 cells of Ta₃B₂(110) on 9 of MgBr₂(0001), with [001] along [1-100], in 114.0 Å² and 201 atoms; the film is strained by +0.9% and −1.4% in the plane and +0.2% along its normal", "values": {"electron_barrier_eV": 1.68, "hole_barrier_eV": 3.78, "work_of_separation_J_per_m2": 0.34, "shortest_distance_across_A": 3.19, "interface_dipole_eV": 0.86}, "standard_errors": {}, "definitions": {"electron_barrier_eV": "The substrate's conduction edge less the Fermi level.", "hole_barrier_eV": "The Fermi level less the substrate's valence edge.", "work_of_separation_J_per_m2": "The energy to part the interface into two relaxed slabs, with the film still strained.", "shortest_distance_across_A": "The shortest distance between an atom of the substrate and one of the film.", "interface_dipole_eV": "How far joining raises the film's levels against the substrate's, from where a common vacuum level puts them."}, "search": ["the learned potential PET-MAD, with D3's dispersion, relaxed 30 placings of 3 pairs of endings, and has a work of separation of 0.42 J/m² for this one", "MgBr₂ ends, before relaxing and in one cell of its face, in Br, Mg at 1.5 Å, Br at 3.0 Å", "Ta₃B₂ ends, before relaxing and in one cell of its face, in B, Ta₂B₂ at 0.9 Å, B at 1.9 Å, Ta at 2.5 Å"], "other_endings": ["in the same DFT with Ta₃B₂ ending in Ta, Ta₂ at 0.6 Å, Ta at 1.3 Å, B at 1.9 Å, which ranks 0.13 J/m² behind: electron barrier 0.97 eV, hole barrier 4.49 eV, dipole +1.57 eV and work of separation 0.22 J/m², with a bare work function of 4.94 eV for Ta₃B₂ and Ta–Br nearest across (its joined cell's furthest atom, of Mg, moved 0.22 Å)", "in the same DFT with Ta₃B₂ ending in Ta, Ta at 0.6 Å, B at 1.2 Å, Ta₂B₂ at 2.2 Å (the cut goes through a plane of Ta₂, and leaves it partly filled, with Ta), which ranks 0.15 J/m² behind: electron barrier 0.32 eV, hole barrier 5.14 eV, dipole +1.12 eV and work of separation 0.37 J/m², with a bare work function of 3.85 eV for Ta₃B₂ and Ta–Br nearest across (its joined cell's furthest atom, of B, moved 0.23 Å)"], "bonding": "shortest distance across 3.19 Å (Ta–Br, the film's atom first); contacts within 1.17 times their covalent radii and 0.7 Å of both atoms' shortest: Ta–Br 3.5 per nm² at 3.19–3.31 Å", "structure": {"cell_A": [[0.0, 6.623, 0.0], [-17.206, -3.311, 0.0], [0.0, 0.0, 43.2]], "symbols": "Br Mg Br Br Mg Br Br Mg Br Br Mg Br Br Mg Br Br Mg Br Br Mg Br Br Mg Br Br Mg Br Br Mg Br Br Mg Br Br Mg Br Br Mg Br Br Mg Br Br Mg Br Br Mg Br Br Mg Br Br Mg Br Br Mg Br Br Mg Br Br Mg Br Br Mg Br Br Mg Br Br Mg Br Br Mg Br Br Mg Br Br Mg Br Ta Ta Ta Ta B Ta Ta B B B Ta Ta Ta Ta B Ta Ta B B B Ta Ta Ta Ta B Ta Ta B B B Ta Ta Ta Ta B Ta Ta B B B Ta Ta Ta Ta B Ta Ta B B B Ta Ta Ta Ta B Ta Ta B B B Ta Ta Ta Ta B Ta Ta B B B Ta Ta Ta Ta B Ta Ta B B B Ta Ta Ta Ta B Ta Ta B B B Ta Ta Ta Ta B Ta Ta B B B Ta Ta Ta Ta B Ta Ta B B B Ta Ta Ta Ta B Ta Ta B B B", "substrate_atoms": 81, "positions_from_the_learned_potential_A": [[-13.38, 1.1, 6.58], [-15.29, 0.0, 8.08], [-15.29, 2.21, 9.58], [-13.38, 1.1, 12.84], [-15.29, 0.0, 14.33], [-15.29, 2.21, 15.83], [-13.34, 1.03, 19.0], [-15.29, -0.04, 20.45], [-15.25, 2.17, 21.84], [-9.56, 1.1, 6.58], [-11.47, 0.0, 8.08], [-11.47, 2.21, 9.58], [-9.56, 1.1, 12.84], [-11.47, 0.0, 14.33], [-11.47, 2.21, 15.83], [-9.59, 1.04, 19.03], [-11.47, 0.01, 20.6], [-11.5, 2.2, 22.03], [-11.47, -2.21, 6.58], [-13.38, 3.31, 8.08], [-13.38, -1.1, 9.58], [-11.47, -2.21, 12.84], [-13.38, 3.31, 14.33], [-13.38, -1.1, 15.83], [-11.46, -2.18, 19.06], [-13.36, 3.27, 20.43], [-13.4, -1.15, 22.08], [-5.73, 1.1, 6.58], [-7.65, 0.0, 8.08], [-7.64, 2.21, 9.58], [-5.74, 1.1, 12.84], [-7.65, 0.0, 14.33], [-7.65, 2.21, 15.83], [-5.73, 1.07, 19.05], [-7.66, -0.04, 20.49], [-7.76, 2.17, 21.93], [-7.65, 4.42, 6.58], [-9.56, 3.31, 8.08], [-9.56, -1.1, 9.58], [-7.65, 4.42, 12.84], [-9.56, 3.31, 14.33], [-9.56, -1.1, 15.83], [-7.64, 4.4, 19.04], [-9.6, 3.28, 20.47], [-9.5, -1.15, 22.12], [-1.91, 1.1, 6.58], [-3.82, 0.0, 8.08], [-3.82, 2.21, 9.58], [-1.91, 1.1, 12.84], [-3.82, 0.0, 14.33], [-3.82, 2.21, 15.83], [-1.93, 1.11, 19.07], [-3.79, -0.01, 20.53], [-3.9, 2.17, 22.12], [-3.82, 4.42, 6.58], [-5.74, 3.31, 8.08], [-5.73, -1.1, 9.58], [-3.82, 4.42, 12.84], [-5.74, 3.31, 14.33], [-5.74, 5.52, 15.83], [-3.8, 4.38, 19.06], [-5.73, 3.27, 20.49], [-5.62, 5.47, 22.0], [-15.29, -2.21, 6.58], [-17.21, -3.31, 8.08], [-17.2, -1.1, 9.58], [-15.29, -2.21, 12.84], [0.0, 0.0, 14.33], [-0.0, 2.21, 15.83], [-15.3, -2.21, 19.0], [-0.02, 6.58, 20.46], [-0.05, 2.15, 22.06], [-17.2, 1.1, 6.58], [-1.91, 3.31, 8.08], [-1.91, 5.52, 9.58], [-17.21, 1.1, 12.84], [-1.91, 3.31, 14.33], [-1.91, 5.52, 15.83], [-0.04, 4.35, 19.02], [-1.94, 3.31, 20.6], [-1.85, 5.5, 22.07], [-6.91, -1.15, 36.62], [-4.75, 0.5, 36.25], [-9.07, 0.5, 36.26], [-2.61, 5.47, 35.42], [-6.91, 0.5, 34.92], [-5.38, 5.47, 33.98], [-8.44, -1.15, 33.98], [-3.55, 0.5, 33.99], [-1.66, 0.5, 33.99], [-6.91, 0.5, 33.03], [-2.61, 5.47, 32.41], [-9.06, 0.5, 31.8], [-4.76, 0.5, 31.8], [-6.91, -1.15, 31.16], [-2.61, 0.51, 30.56], [-1.09, 5.47, 29.62], [-4.13, 5.47, 29.62], [-7.85, 0.51, 29.63], [-5.97, 0.51, 29.63], [-2.61, 0.51, 28.68], [-6.91, -1.15, 28.08], [-4.77, 0.5, 27.42], [-9.05, 0.5, 27.42], [-2.61, 5.47, 26.75], [-6.91, 0.5, 26.33], [-5.42, 5.47, 25.18], [-8.43, -1.15, 25.18], [-3.51, 0.5, 25.39], [-1.71, 0.51, 25.39], [-6.91, 0.51, 24.62], [-15.51, 2.16, 36.62], [-13.35, 3.82, 36.25], [-0.47, 0.5, 36.26], [-11.21, 2.16, 35.42], [-15.51, -2.81, 34.92], [-13.98, 2.16, 33.98], [-17.04, 2.16, 33.98], [-12.16, 3.82, 33.99], [-10.27, 3.82, 33.99], [-15.51, -2.81, 33.03], [-11.21, 2.16, 32.41], [-0.46, 0.5, 31.8], [-13.36, 3.82, 31.8], [-15.51, 2.16, 31.16], [-11.21, 3.82, 30.56], [-9.69, 2.16, 29.62], [-12.74, 2.16, 29.62], [-16.45, -2.81, 29.63], [-14.57, 3.82, 29.63], [-11.21, 3.82, 28.68], [-15.51, 2.16, 28.08], [-13.37, 3.82, 27.42], [-0.45, 0.51, 27.42], [-11.21, 2.16, 26.74], [-15.52, -2.81, 26.32], [-14.02, 2.16, 25.22], [-17.02, 2.16, 25.22], [-12.11, 3.82, 25.39], [-10.31, 3.81, 25.39], [-15.51, -2.81, 24.61], [-6.91, 2.16, 36.62], [-4.75, 3.82, 36.25], [-9.07, 3.82, 36.26], [-2.61, 2.16, 35.42], [-6.91, 3.82, 34.92], [-5.38, 2.16, 33.98], [-8.44, 2.16, 33.98], [-3.55, 3.82, 33.99], [-1.66, 3.82, 33.99], [-6.91, 3.81, 33.03], [-2.61, 2.16, 32.41], [-9.06, 3.82, 31.8], [-4.76, 3.82, 31.8], [-6.91, 2.16, 31.16], [-2.61, 3.82, 30.56], [-1.09, 2.16, 29.62], [-4.13, 2.16, 29.62], [-7.85, 3.82, 29.63], [-5.97, 3.82, 29.63], [-2.61, 3.82, 28.68], [-6.91, 2.16, 28.08], [-4.77, 3.82, 27.42], [-9.05, 3.82, 27.42], [-2.61, 2.16, 26.74], [-6.91, 3.82, 26.32], [-5.4, 2.16, 25.2], [-8.4, 2.16, 25.2], [-3.51, 3.82, 25.39], [-1.71, 3.81, 25.39], [-6.91, 3.82, 24.62], [-15.51, -1.15, 36.62], [-13.35, 0.5, 36.25], [-0.47, 3.82, 36.26], [-11.21, -1.15, 35.42], [-15.51, 0.5, 34.92], [-13.98, -1.15, 33.98], [-17.04, -1.15, 33.98], [-12.16, 0.5, 33.99], [-10.27, 0.5, 33.99], [-15.51, 0.5, 33.03], [-11.21, -1.15, 32.41], [-0.46, 3.82, 31.8], [-13.36, 0.5, 31.8], [-15.51, -1.15, 31.16], [-11.21, 0.51, 30.56], [-9.69, -1.15, 29.62], [-12.74, -1.15, 29.62], [-16.45, 0.51, 29.63], [-14.57, 0.51, 29.63], [-11.21, 0.51, 28.68], [-15.51, -1.15, 28.08], [-13.37, 0.5, 27.42], [-0.45, 3.81, 27.42], [-11.21, -1.15, 26.74], [-15.52, 0.5, 26.33], [-14.01, -1.15, 25.17], [-17.01, -1.15, 25.16], [-12.11, 0.5, 25.39], [-10.31, 0.51, 25.39], [-15.51, 0.51, 24.62]], "relaxed_positions_A": [[-13.38, 1.1, 6.58], [-15.29, 0.0, 8.08], [-15.29, 2.21, 9.58], [-13.38, 1.1, 12.84], [-15.29, 0.0, 14.33], [-15.29, 2.21, 15.83], [-13.34, 1.04, 19.01], [-15.3, -0.04, 20.49], [-15.27, 2.17, 21.85], [-9.56, 1.1, 6.58], [-11.47, 0.0, 8.08], [-11.47, 2.21, 9.58], [-9.56, 1.1, 12.84], [-11.47, 0.0, 14.33], [-11.47, 2.21, 15.83], [-9.6, 1.05, 19.02], [-11.46, 0.01, 20.62], [-11.49, 2.2, 22.06], [-11.47, -2.21, 6.58], [-13.38, 3.31, 8.08], [-13.38, -1.1, 9.58], [-11.47, -2.21, 12.84], [-13.38, 3.31, 14.33], [-13.38, -1.1, 15.83], [-11.46, -2.19, 19.05], [-13.35, 3.27, 20.47], [-13.39, -1.15, 22.08], [-5.73, 1.1, 6.58], [-7.65, 0.0, 8.08], [-7.64, 2.21, 9.58], [-5.74, 1.1, 12.84], [-7.65, 0.0, 14.33], [-7.65, 2.21, 15.83], [-5.72, 1.07, 19.02], [-7.65, -0.04, 20.51], [-7.73, 2.17, 21.91], [-7.65, 4.42, 6.58], [-9.56, 3.31, 8.08], [-9.56, -1.1, 9.58], [-7.65, 4.42, 12.84], [-9.56, 3.31, 14.33], [-9.56, -1.1, 15.83], [-7.65, 4.4, 19.02], [-9.6, 3.28, 20.5], [-9.51, -1.15, 22.1], [-1.91, 1.1, 6.58], [-3.82, 0.0, 8.08], [-3.82, 2.21, 9.58], [-1.91, 1.1, 12.84], [-3.82, 0.0, 14.33], [-3.82, 2.21, 15.83], [-1.93, 1.1, 19.05], [-3.79, -0.01, 20.55], [-3.89, 2.17, 22.1], [-3.82, 4.42, 6.58], [-5.74, 3.31, 8.08], [-5.73, -1.1, 9.58], [-3.82, 4.42, 12.84], [-5.74, 3.31, 14.33], [-5.74, 5.52, 15.83], [-3.8, 4.38, 19.03], [-5.72, 3.27, 20.5], [-5.65, 5.48, 21.98], [-15.29, -2.21, 6.58], [-17.21, -3.31, 8.08], [-17.2, -1.1, 9.58], [-15.29, -2.21, 12.84], [0.0, 0.0, 14.33], [0.0, 2.21, 15.83], [-15.3, -2.21, 19.0], [-0.03, 6.58, 20.48], [-0.05, 2.16, 22.04], [-17.2, 1.1, 6.58], [-1.91, 3.31, 8.08], [-1.91, 5.52, 9.58], [-17.21, 1.1, 12.84], [-1.91, 3.31, 14.33], [-1.91, 5.52, 15.83], [-0.04, 4.36, 19.01], [-1.94, 3.31, 20.59], [-1.87, 5.5, 22.07], [-6.91, -1.15, 36.65], [-4.75, 0.51, 36.29], [-9.07, 0.51, 36.29], [-2.61, 5.47, 35.45], [-6.91, 0.51, 34.96], [-5.38, 5.47, 34.01], [-8.44, -1.15, 34.01], [-3.55, 0.51, 34.03], [-1.66, 0.51, 34.03], [-6.91, 0.5, 33.06], [-2.61, 5.47, 32.44], [-9.06, 0.51, 31.83], [-4.76, 0.51, 31.83], [-6.91, -1.15, 31.2], [-2.61, 0.51, 30.6], [-1.09, 5.47, 29.64], [-4.13, 5.47, 29.64], [-7.85, 0.51, 29.65], [-5.97, 0.51, 29.65], [-2.61, 0.51, 28.72], [-6.91, -1.15, 28.1], [-4.76, 0.5, 27.46], [-9.06, 0.51, 27.46], [-2.61, 5.47, 26.77], [-6.91, 0.5, 26.35], [-5.44, 5.47, 25.23], [-8.41, -1.15, 25.23], [-3.5, 0.5, 25.42], [-1.72, 0.5, 25.42], [-6.91, 0.51, 24.61], [-15.51, 2.16, 36.65], [-13.35, 3.82, 36.29], [-0.47, 0.51, 36.29], [-11.21, 2.16, 35.45], [-15.51, -2.81, 34.96], [-13.98, 2.16, 34.01], [-17.04, 2.16, 34.01], [-12.16, 3.82, 34.03], [-10.26, 3.82, 34.03], [-15.51, -2.81, 33.06], [-11.21, 2.16, 32.44], [-0.46, 0.51, 31.83], [-13.36, 3.82, 31.83], [-15.51, 2.16, 31.2], [-11.21, 3.82, 30.6], [-9.69, 2.16, 29.64], [-12.73, 2.16, 29.64], [-16.45, -2.81, 29.65], [-14.57, 3.82, 29.65], [-11.21, 3.82, 28.72], [-15.51, 2.16, 28.1], [-13.37, 3.82, 27.46], [-0.45, 0.51, 27.46], [-11.21, 2.16, 26.77], [-15.51, -2.8, 26.35], [-14.03, 2.16, 25.28], [-17.0, 2.16, 25.28], [-12.1, 3.81, 25.42], [-10.32, 3.81, 25.42], [-15.51, -2.81, 24.61], [-6.91, 2.16, 36.65], [-4.75, 3.82, 36.29], [-9.07, 3.82, 36.29], [-2.61, 2.16, 35.45], [-6.91, 3.82, 34.96], [-5.38, 2.16, 34.01], [-8.44, 2.16, 34.01], [-3.55, 3.82, 34.03], [-1.66, 3.82, 34.03], [-6.91, 3.82, 33.06], [-2.61, 2.16, 32.44], [-9.06, 3.82, 31.83], [-4.76, 3.82, 31.83], [-6.91, 2.16, 31.2], [-2.61, 3.82, 30.6], [-1.09, 2.16, 29.64], [-4.13, 2.16, 29.64], [-7.85, 3.82, 29.65], [-5.97, 3.82, 29.65], [-2.61, 3.82, 28.72], [-6.91, 2.16, 28.1], [-4.76, 3.82, 27.46], [-9.06, 3.82, 27.46], [-2.61, 2.16, 26.76], [-6.91, 3.82, 26.35], [-5.41, 2.16, 25.26], [-8.38, 2.16, 25.26], [-3.5, 3.82, 25.42], [-1.72, 3.82, 25.42], [-6.91, 3.82, 24.61], [-15.51, -1.15, 36.65], [-13.35, 0.51, 36.29], [-0.47, 3.82, 36.29], [-11.21, -1.15, 35.45], [-15.51, 0.51, 34.96], [-13.98, -1.15, 34.01], [-17.04, -1.15, 34.01], [-12.16, 0.51, 34.03], [-10.26, 0.51, 34.03], [-15.51, 0.5, 33.06], [-11.21, -1.15, 32.44], [-0.46, 3.82, 31.83], [-13.36, 0.51, 31.83], [-15.51, -1.15, 31.2], [-11.21, 0.51, 30.6], [-9.69, -1.15, 29.64], [-12.73, -1.15, 29.64], [-16.45, 0.51, 29.65], [-14.57, 0.51, 29.65], [-11.21, 0.51, 28.72], [-15.51, -1.15, 28.1], [-13.37, 0.5, 27.46], [-0.45, 3.81, 27.46], [-11.21, -1.15, 26.76], [-15.51, 0.5, 26.35], [-14.02, -1.15, 25.21], [-17.0, -1.15, 25.21], [-12.1, 0.51, 25.42], [-10.32, 0.51, 25.42], [-15.51, 0.51, 24.61]], "largest_force_eV_per_A": 0.055}, "run_times": ["structure search with the learned potential PET-MAD and D3 (201 atoms): 322 s on 16 vCPUs (AMD EPYC).", "r²SCAN+rVV10 potentials and edges of a bulk crystal in our DFT code (3 atoms): 4 s on 16 vCPUs (AMD EPYC).", "HSE06 band edges of a bulk crystal in our DFT code (3 atoms): 5 s on 16 vCPUs (AMD EPYC).", "r²SCAN+rVV10 relaxation of a slab in our DFT code, 8 runs (81 to 201 atoms): 80 to 3,662 s each on 16 vCPUs (Intel Xeon).", "r²SCAN+rVV10 single point of a slab in our DFT code, 3 runs (201 atoms): 243 to 320 s each on 60 vCPUs (AMD EPYC, Intel Xeon).", "r²SCAN+rVV10 single point of a slab in our DFT code, 4 runs (81 to 120 atoms): 106 to 175 s each on 16 vCPUs (AMD EPYC, Intel Xeon)."]}